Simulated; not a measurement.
{"property": "energy of slip along a plane", "host": "Ir", "host_structure": "fcc", "slip": "slip by 1/6[1 1 -2] on (1 1 1)", "series": ["The slip by 1/6[1 1 -2] on (1 1 1) in fcc crystals", "Slip in fcc Ir"], "definition": "It's the generalised stacking-fault energy: the excess over the perfect crystal, for each unit of area, as the crystal above a plane slips on that below. Its highest value is the unstable fault energy, and isn't a dislocation's Peierls barrier. On the straight path the atoms and the cell relax only along the normal. No atom relaxes along the vector, and the plane keeps its smallest cell, so a lower route may exist.", "method": "r²SCAN, with plane waves and PAW, in a leaning periodic cell of 10 atoms with no vacuum, and one slip plane in its 22 Å. The learned potential PET-MAD mapped 77 shifts, up to 0.6 Å to either side of the straight path. It found no route over 4% lower, and r²SCAN's top fell by under 2% when it was shaken and freed sideways. The plane waves faded out smoothly about a cutoff of 570 eV, with Gaussian smearing of 0.2 eV, and energies are taken to zero width. It was relaxed on 17×17×2 (generalised) k-points, and its energy is on 32×32×4 (generalised). The DFT code's search for lower electronic states ran on each final structure, and included magnetic ones. PBEsol, RPBE and LDA repeated the highest points and the end as single points on r²SCAN's structures, at 330, 330 and 330 eV. The structures were scaled by 0.996 for PBEsol, 1.011 for RPBE and 0.991 for LDA, which brings the pure host to that functional's own volume. There is no spin–orbit coupling, and no vibration or temperature. Neighbours are listed out to 3.32 Å, or to 1.22 times the nearest one's distance if that is more.", "known_errors": "The energy of slip hasn't been checked against measurements. Cells half as long again moved six curves' tops by 0.3% on average. A search on a wider grid, with about four times the points, found no lower unbroken path for any of 20 curves drawn at random.", "geometry_r2SCAN": {"vector_in_the_printed_cells_ang": [1.36, 0.785, 0.0], "its_length_ang": 1.57, "gap_between_the_atomic_planes_ang": 2.22}, "straight_path": {"highest_energy_mJ_per_m2": {"r2SCAN": 730, "PBEsol": 730, "RPBE": 642, "LDA": 750}, "agreement": "The methods agree on the sign. They span 108, or 15% of their mean size.", "its_share_of_the_vector": 0.58, "steepest_slope_r2SCAN_GPa": 12.98, "curve_r2SCAN": {"share_of_the_vector": [0.1, 0.2, 0.3, 0.4, 0.5, 0.58, 0.6, 0.7, 0.8, 0.9, 1.0], "energy_mJ_per_m2": [80.2, 264, 461, 616, 707, 730, 729, 687, 595, 489, 438], "restoring_stress_GPa": [9.32, 12.86, 11.51, 7.85, 3.57, 0.1, -0.75, -4.62, -6.99, -5.88, 0.0], "expansion_along_the_normal_ang": [0.0, 0.02, 0.04, 0.06, 0.07, 0.07, 0.07, 0.06, 0.04, 0.02, 0.01], "shortest_distance_across_the_plane_ang": ["Ir–Ir 2.69", "Ir–Ir 2.68", "Ir–Ir 2.68", "Ir–Ir 2.69", "Ir–Ir 2.69", "Ir–Ir 2.69", "Ir–Ir 2.70", "Ir–Ir 2.70", "Ir–Ir 2.70", "Ir–Ir 2.71", "Ir–Ir 2.74"]}, "at_the_highest_point_r2SCAN": {"on_the_coarser_mesh_mJ_per_m2": 772, "nearest_inequivalent_atoms": [{"element": "Ir", "height_ang": -3.37, "neighbours_ang": "3 Ir at 2.707, 9 Ir at 2.718", "bader_charge_e": 0.02}, {"element": "Ir", "height_ang": -1.16, "neighbours_ang": "2 Ir at 2.695, 3 Ir at 2.707, 6 Ir at 2.719, 1 Ir at 3.220", "bader_charge_e": -0.02}], "cell_ang": [[2.719, 0.0, 0.0], [1.359, 2.355, 0.0], [-0.571, 1.24, 22.269]], "atoms_ang": ["Ir 1.359 0.785 1.075", "Ir 2.719 1.570 3.296", "Ir 1.359 2.355 5.516", "Ir 1.359 0.785 7.733", "Ir 2.719 1.570 9.938", "Ir 2.148 2.810 12.262", "Ir 2.148 1.240 14.467", "Ir 0.788 2.025 16.684", "Ir 2.148 2.810 18.904", "Ir 2.148 1.240 21.125"]}}, "energy_at_the_straight_path's_end_mJ_per_m2": {"r2SCAN": 438, "PBEsol": 388, "RPBE": 358, "LDA": 399}, "perfect_crystal_r2SCAN": {"space_group": "Fm-3m (225)", "unstrained_cell_to_which_the_indices_refer": {"a_ang": 3.845, "b_ang": 3.845, "c_ang": 3.845, "alpha": 90.0, "beta": 90.0, "gamma": 90.0}, "bulk_modulus_at_fixed_shape_and_sites_GPa": 377, "atoms": [{"element": "Ir", "neighbours_ang": "12 Ir at 2.719", "bader_charge_e": 0.0}]}, "run_times": ["r²SCAN relaxation of the perfect crystal, in the DFT code (1 atoms): 14 s on 8 vCPUs (AMD EPYC).", "a search of paths of slip on the learned potential PET-MAD (6 atoms): 20 s on 16 vCPUs (Intel Xeon).", "r²SCAN single points of the perfect crystal, in the DFT code (10 atoms): 239 s on 8 vCPUs (AMD EPYC).", "r²SCAN relaxations and single points along a slip, in the DFT code, 2 runs (10 atoms): 245 to 1,993 s each on 16 vCPUs (AMD EPYC).", "r²SCAN relaxations and single points along a slip, in the DFT code, in which at least one calculation stopped for want of memory (10 atoms): 619 s on 16 vCPUs (AMD EPYC).", "PBEsol search for the perfect crystal's volume, in the DFT code (1 atoms): 5 s on 8 vCPUs (AMD EPYC).", "PBEsol single points on r²SCAN's structures, in the DFT code (10 atoms): 103 s on 16 vCPUs (AMD EPYC).", "RPBE search for the perfect crystal's volume, in the DFT code (1 atoms): 4 s on 8 vCPUs (AMD EPYC).", "RPBE single points on r²SCAN's structures, in the DFT code (10 atoms): 116 s on 16 vCPUs (AMD EPYC).", "LDA search for the perfect crystal's volume, in the DFT code (1 atoms): 4 s on 8 vCPUs (AMD EPYC).", "LDA single points on r²SCAN's structures, in the DFT code (10 atoms): 96 s on 16 vCPUs (AMD EPYC)."]}